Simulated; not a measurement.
{"material": "amorphous As₄₈Ge₉Se₄₃", "family": "chalcogenide glasses", "design": {"Ge": 9, "As": 48, "Sb": 0, "Si": 0, "Ga": 0, "chalcogens": {"Se": 100}}, "nominal_atomic_percent": {"As": 48, "Ge": 9, "Se": 43.0}, "method": "One small cell of this glass, which a learned potential quenched from the melt. r²SCAN-D3 in the DFT code relaxed the atoms without spin, in a cell whose volume the potential had set, and HSE06 was run on the result. A gap lies between a cell's highest filled and lowest empty levels at Γ. The gap without tail states leaves about four orbitals per hundred atoms out of each band. The formation energy is from the elements' crystals, with no correction. The quench is many orders of magnitude faster than any real melt's, and the glass has no hydrogen or pores, so a deposited film may be denser or lighter. This composition may crystallise or unmix when it is really melted. In tests r²SCAN-D3 lowered the potential's resting cells by 20 to 75 meV/atom, so the potential's structures are approximate.", "check_against_measurements": "None of these values has been checked against measurements.", "atoms_in_the_cell": {"As": 38, "Ge": 7, "Se": 34}, "shows_crystalline_order": false, "formation_energy_ev_per_atom": -0.029, "r2scan_gap_ev": 1.223, "r2scan_gap_without_tail_states_ev": 1.626, "hse06_gap_ev": 1.639, "hse06_gap_without_tail_states_ev": 2.09, "relaxation": {"converged": true, "steps": 26, "energy_change_ev": -4.28, "largest_force_left_ev_per_angstrom": 0.055}, "structure_from_the_learned_potential": {"cubic_cell_side_angstrom": 13.286, "positions_angstrom": {"As": [[9.251, 3.759, 3.007], [5.47, 2.652, 0.002], [0.174, 13.077, 13.238], [5.717, 9.328, 2.697], [3.293, 0.323, 1.671], [1.733, 3.362, 7.178], [11.183, 6.664, 3.511], [4.41, 10.096, 4.726], [8.064, 10.668, 0.666], [9.113, 11.272, 7.172], [5.366, 6.973, 3.47], [11.055, 4.421, 4.625], [6.516, 9.971, 9.416], [6.929, 1.199, 1.383], [0.056, 0.828, 2.251], [2.118, 7.965, 11.863], [12.716, 6.514, 0.6], [7.551, 6.372, 4.484], [8.277, 8.685, 10.678], [4.089, 3.1, 8.231], [10.508, 6.835, 12.779], [7.544, 13.204, 6.86], [11.292, 7.608, 10.559], [5.232, 6.173, 10.024], [10.518, 8.207, 5.332], [12.683, 5.563, 10.044], [0.372, 8.802, 0.14], [0.07, 5.486, 6.725], [8.982, 6.158, 2.447], [8.076, 3.523, 6.719], [10.608, 1.991, 0.439], [8.81, 9.397, 3.896], [3.881, 7.254, 0.185], [9.424, 11.634, 4.696], [3.619, 0.245, 5.896], [7.226, 3.914, 4.405], [9.446, 1.482, 6.324], [1.608, 1.652, 5.344]], "Ge": [[2.16, 4.012, 1.094], [1.216, 11.877, 7.754], [12.478, 0.854, 8.305], [8.018, 4.378, 11.732], [0.928, 8.998, 5.397], [0.831, 5.896, 11.963], [8.552, 0.902, 12.825]], "Se": [[4.647, 8.448, 9.446], [7.214, 12.636, 4.55], [7.25, 8.614, 12.804], [2.382, 0.613, 12.754], [4.541, 7.837, 5.556], [7.703, 6.159, 9.962], [1.108, 6.63, 4.916], [9.911, 5.075, 6.645], [3.998, 9.505, 1.02], [10.001, 9.717, 1.804], [5.011, 2.172, 6.232], [2.201, 10.241, 3.815], [2.485, 6.259, 1.904], [12.469, 9.498, 11.444], [3.269, 12.967, 8.2], [7.456, 9.547, 7.192], [4.831, 5.337, 7.789], [13.203, 13.271, 6.084], [12.987, 12.189, 9.531], [0.051, 3.246, 1.906], [9.026, 11.945, 12.121], [10.223, 1.466, 8.604], [12.151, 1.374, 11.971], [5.431, 12.682, 0.955], [2.298, 4.062, 12.027], [10.38, 4.528, 12.102], [7.602, 2.139, 10.975], [1.707, 9.574, 7.564], [6.589, 4.772, 0.312], [12.098, 9.958, 4.917], [3.998, 2.756, 2.102], [10.955, 0.439, 2.261], [1.028, 6.606, 8.611], [0.601, 2.584, 9.136]]}}, "structure_relaxed_by_dft": {"cubic_cell_side_angstrom": 13.286, "positions_angstrom": {"As": [[9.547, 4.055, 3.214], [5.419, 2.084, 13.187], [12.94, 12.798, 13.061], [5.444, 8.948, 2.68], [3.007, 12.961, 1.462], [1.868, 3.798, 7.115], [11.122, 6.993, 3.266], [4.919, 10.34, 4.732], [8.077, 10.673, 0.456], [9.417, 11.539, 7.139], [5.339, 6.881, 4.098], [11.459, 4.891, 4.602], [6.574, 10.462, 9.243], [6.726, 0.512, 1.271], [12.866, 0.227, 2.18], [1.888, 7.403, 12.39], [12.191, 5.649, 0.493], [7.714, 6.652, 4.795], [8.254, 9.087, 10.453], [4.186, 3.585, 8.081], [10.19, 6.16, 12.377], [7.944, 0.29, 7.057], [11.279, 7.199, 10.442], [5.416, 6.727, 9.659], [10.807, 8.75, 4.972], [12.849, 5.296, 9.932], [13.147, 7.969, 0.46], [13.197, 7.141, 7.208], [8.825, 6.376, 2.566], [8.601, 3.885, 6.966], [10.205, 2.139, 0.221], [8.911, 9.83, 3.802], [3.495, 6.624, 0.787], [9.601, 12.063, 4.688], [3.932, 0.55, 5.835], [7.616, 4.179, 4.722], [9.834, 1.786, 6.522], [1.936, 2.005, 5.392]], "Ge": [[1.976, 3.304, 1.314], [1.467, 11.966, 7.526], [12.912, 1.084, 8.454], [7.261, 4.022, 11.194], [1.016, 9.412, 5.199], [0.672, 5.32, 12.101], [8.36, 0.652, 12.63]], "Se": [[4.685, 9.034, 9.321], [7.496, 0.003, 4.685], [7.128, 8.795, 12.551], [2.043, 13.057, 12.571], [4.652, 8.298, 5.954], [7.785, 6.994, 9.452], [1.053, 7.018, 5.107], [10.472, 5.349, 6.771], [3.169, 8.711, 1.927], [9.99, 9.807, 1.63], [5.273, 2.5, 6.224], [2.581, 11.051, 4.428], [2.18, 5.365, 2.416], [12.153, 8.972, 11.764], [3.585, 13.043, 8.043], [7.574, 9.975, 7.075], [5.252, 5.653, 7.46], [0.128, 0.595, 6.082], [0.13, 12.403, 9.595], [13.178, 2.63, 2.197], [9.241, 11.813, 11.98], [10.651, 1.665, 8.783], [12.019, 1.486, 12.035], [5.137, 11.998, 0.804], [2.168, 3.444, 12.27], [9.79, 4.068, 11.253], [7.138, 1.51, 10.783], [0.483, 9.55, 7.5], [6.783, 3.947, 0.425], [12.448, 10.253, 3.974], [3.876, 1.987, 2.049], [10.51, 0.449, 2.086], [1.409, 6.502, 8.993], [1.259, 2.642, 9.122]]}}, "run_times": ["a learned potential's quench at 0.5 K/ps in LAMMPS, 4 melts to a run, 4 runs (400 atoms): 7,047 to 7,108 s each on 4 vCPUs (AMD EPYC).", "a learned potential's quench of 6 small cells in LAMMPS (79 atoms): 321 s on 4 vCPUs (AMD EPYC).", "r²SCAN-D3 relaxation, 6 runs (79 atoms): 188 to 416 s each on 16 vCPUs (AMD EPYC, Intel Xeon).", "r²SCAN-D3 single point, 6 runs (79 atoms): 10 to 18 s each on 16 vCPUs (AMD EPYC, Intel Xeon).", "HSE06 single point, 6 runs (79 atoms): 25 to 93 s each on 16 vCPUs (AMD EPYC)."]}